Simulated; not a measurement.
{"title": "Ordered monolayers of R–NH₂ (R = 1H,1H,2H,2H-perfluorodecyl) on bare AlN(10-10)", "method": "Plane-wave PAW DFT in VASP 6.6.1, at 0 K with no vibrations. rev-vdW-DF2 relaxed the structures, and r²SCAN+rVV10, optB88-vdW and BEEF-vdW are single points on those. The three vdW-DFs use VASP's recommended PAW datasets at 500 eV, and r²SCAN+rVV10 harder ones at 600 eV. The single points have real-space projectors, a dipole correction and on a metal a finer mesh of k-points than the relaxations. Smearing is Gaussian, of 0.15 eV on a metal and otherwise 0.03, and energies are extrapolated to none. At each density, rigid molecules with extended chains were packed from random starts, the learned potential PET-MAD-S with D3 relaxed and varied the best of those, and DFT relaxed the lowest few. The free molecule is the lowest of up to four conformers, with its chain extended. A second search on the potential began from the lowest arrangements of the heads and their protons that it had found with ethyl tails. Where a layer seemed to lie too high it had a further start, which was built from a like layer with another tail or on a like face, or came from a longer search on the potential.", "known_errors": "This kind of calculation missed our marks against measured monolayers, each of which was compared at its measured density, or else at the one with the lowest energy per molecule. For 33 layers the change of work function was off by 0.5 to 0.6 eV (69 to 87%, by the functional), mostly too negative, which is about as poor as guessing one value. Only 8 of those were measured from a clean face, and there rev-vdW-DF2 was off by 0.4 eV (56%). The tilts of 22 were off by 23° (109%), mostly too large. The thicknesses of 13 were off by 18%, and the densities of 18 by 19%, both mostly too small. The energies are unchecked. A second, harder search of 55 random layers found a packing over 0.1 eV lower for 3 of them, by up to 0.3 eV (16%). It moved their changes of work function, which depend strongly on the packing, by about 0.14 eV (12%) on average, and by up to 1.6 eV. Finer k-points moved 16 layers' energies by at most 0.02 eV (0.3% on average). The layer is a perfect crystal with at most three molecules in its cell, on a flat face. So small a cell can space the heads unevenly, which overstates a layer's crowding. A real layer has disordered chains, domains and pinholes, and may rebuild the face, as thiolates do on Cu, Ag and Au by binding adatoms. The search started from the stated form of the head, with acidic protons free to move, so another form may be lower. No barrier to forming the layer, or to its falling apart, was calculated. The energies leave out the entropy that a gas loses on binding, and any solvent, so they don't by themselves say which density forms. ", "face": {"name": "bare AlN(10-10)", "made": "The slab was cut from the bulk crystal, with 4 bilayers and a bare, relaxed back. The lowest 2 are held. It keeps the lattice constants of r²SCAN+rVV10, and was relaxed again in each layer's own cell."}, "molecule": {"formula": "C₁₀H₆F₁₇N", "smiles": "NCCC(F)(F)C(F)(F)C(F)(F)C(F)(F)C(F)(F)C(F)(F)C(F)(F)C(F)(F)F", "R": "1H,1H,2H,2H-perfluorodecyl"}, "equation": "R–NH₂ → RNH₂*", "notation": "* marks what is on the face, and a negative energy is downhill from the clean face and the gas. A tilt is from the face's normal, and the thickness runs from the clean face's highest atom to each molecule's highest, both other than H, and is averaged over the cell's molecules. The change of work function is that of the vacuum level over the face, against that under the slab. It leaves out band bending.", "layers": [{"molecules_per_nm²": 3.24, "area_per_molecule_Å²": 30.9, "molecules_in_the_cell": 1, "k_points": "3×4", "energy_of_the_equation_per_molecule_eV": {"rev-vdW-DF2": -3.25, "r²SCAN+rVV10": -3.55, "optB88-vdW": -3.8, "BEEF-vdW": -3.19}, "energy_per_area_in_rev-vdW-DF2_eV_per_nm²": -10.5, "change_of_work_function_eV": {"rev-vdW-DF2": 0.21, "r²SCAN+rVV10": 0.26, "optB88-vdW": 0.22, "BEEF-vdW": 0.33}, "tilt_of_each_tail_degrees": [39], "thickness_Å": 12.9, "gauche_bonds_within_the_cell's_tails": 0, "each_molecule's_bonds_to_the_face_Å": ["N–Al 2.04, N–Al 2.13"], "packings_relaxed_with_the_potential": 239, "DFT's_other_packings_above_it_eV_per_molecule": [0.16], "doubts": ["Some of these results are doubtful; see the notes after them."], "notes_on_the_results": {"doubts": ["Protons moved as it relaxed. In each cell the molecules have given 1 to the face, where by the equation they give none. The values are of the relaxed structure."]}}, {"molecules_per_nm²": 2.59, "area_per_molecule_Å²": 38.6, "molecules_in_the_cell": 2, "k_points": "2×2", "energy_of_the_equation_per_molecule_eV": {"rev-vdW-DF2": -3.31, "r²SCAN+rVV10": -3.64, "optB88-vdW": -3.86, "BEEF-vdW": -3.18}, "energy_per_area_in_rev-vdW-DF2_eV_per_nm²": -8.6, "change_of_work_function_eV": {"rev-vdW-DF2": -0.57, "r²SCAN+rVV10": -0.52, "optB88-vdW": -0.56, "BEEF-vdW": -0.47}, "tilt_of_each_tail_degrees": [53, 51], "thickness_Å": 10.4, "gauche_bonds_within_the_cell's_tails": 1, "each_molecule's_bonds_to_the_face_Å": ["N–Al 2.02, N–Al 2.13", "N–Al 1.85"], "packings_relaxed_with_the_potential": 236, "DFT's_other_packings_above_it_eV_per_molecule": [0.25, 0.38], "doubts": ["Some of these results are doubtful; see the notes after them."], "notes_on_the_results": {"doubts": ["Protons moved as it relaxed. In each cell the molecules have given 2 to the face, where by the equation they give none. The values are of the relaxed structure."]}}, {"molecules_per_nm²": 2.16, "area_per_molecule_Å²": 46.3, "molecules_in_the_cell": 1, "k_points": "2×4", "energy_of_the_equation_per_molecule_eV": {"rev-vdW-DF2": -3.31, "r²SCAN+rVV10": -3.72, "optB88-vdW": -3.86, "BEEF-vdW": -3.08}, "energy_per_area_in_rev-vdW-DF2_eV_per_nm²": -7.2, "change_of_work_function_eV": {"rev-vdW-DF2": -0.89, "r²SCAN+rVV10": -0.86, "optB88-vdW": -0.89, "BEEF-vdW": -0.8}, "tilt_of_each_tail_degrees": [58], "thickness_Å": 9.4, "gauche_bonds_within_the_cell's_tails": 1, "each_molecule's_bonds_to_the_face_Å": ["N–Al 1.86, F–Al 2.06"], "packings_relaxed_with_the_potential": 238, "DFT's_other_packings_above_it_eV_per_molecule": [0.04, 0.17], "doubts": ["Some of these results are doubtful; see the notes after them."], "notes_on_the_results": {"doubts": ["Protons moved as it relaxed. In each cell the molecules have given 1 to the face, where by the equation they give none. The values are of the relaxed structure."]}}], "between_the_densities": {"molecules_per_nm²_with_the_lowest_energy_per_molecule": {"rev-vdW-DF2": 2.16, "r²SCAN+rVV10": 2.16, "optB88-vdW": 2.59, "BEEF-vdW": 3.24}, "one_density_is_within_0.05_eV_of_the_lowest_in_every_method": false, "energy_of_each_added_molecule_eV": {"from 2.16 to 2.59 per nm²": {"rev-vdW-DF2": -3.3, "r²SCAN+rVV10": -3.3, "optB88-vdW": -3.9, "BEEF-vdW": -3.7}, "from 2.59 to 3.24 per nm²": {"rev-vdW-DF2": -3.0, "r²SCAN+rVV10": -3.2, "optB88-vdW": -3.6, "BEEF-vdW": -3.2}}, "note": "An added molecule's energy is a small difference between two layers, which magnifies their errors several times."}, "structure_of_one_layer": {"molecules_per_nm²": 3.24, "cell_Å": [[5.476, 2.924, 0.0], [-2.343, 4.386, 0.0], [0.0, 0.0, 42.0]], "atoms_Å": ["Al 4.04 2.31 1.20 held", "N 3.22 3.86 1.00 held", "Al -1.16 2.18 1.76 held", "N -2.06 3.85 1.84 held", "Al -0.01 0.02 3.68 held", "N -0.90 1.68 3.64 held", "Al 0.20 2.93 4.51 held", "N -0.70 4.60 4.53 held", "Al 1.35 0.74 6.35", "N 0.44 2.40 6.33", "Al -1.17 2.20 7.31", "N -2.07 3.89 7.30", "Al -2.41 4.36 9.14", "N -0.90 1.69 9.24", "Al 0.33 2.99 9.93", "N -0.68 4.60 9.92", "Al 1.31 0.85 1.20 held", "N 0.48 2.39 1.00 held", "Al 1.58 3.64 1.76 held", "N 0.68 5.31 1.84 held", "Al 2.73 1.48 3.68 held", "N 1.84 3.15 3.64 held", "Al 2.93 4.39 4.51 held", "N 2.04 6.07 4.53 held", "Al 4.12 2.21 6.35", "N 3.24 3.89 6.33", "Al 1.56 3.66 7.15", "N 0.67 5.33 7.20", "Al 0.44 5.88 9.00", "N 1.85 3.11 8.88", "Al 2.76 4.39 9.94", "N 2.00 6.05 9.95", "N 1.64 3.37 11.44", "C 1.27 4.01 12.72", "C 2.41 4.89 13.26", "C 2.03 5.48 14.60", "F 1.75 4.48 15.49", "F 0.88 6.25 14.47", "C 3.13 6.40 15.22", "F 4.32 5.73 15.16", "F 3.24 7.52 14.42", "C 2.88 6.85 16.71", "F 1.68 7.48 16.75", "F 2.83 5.73 17.48", "C 3.99 7.79 17.32", "F 5.17 7.12 17.25", "F 4.06 8.93 16.58", "C 3.74 8.18 18.83", "F 3.73 7.03 19.57", "F 2.52 8.78 18.93", "C 4.82 9.15 19.43", "F 4.79 10.33 18.75", "F 6.06 8.58 19.27", "C 4.64 9.46 20.96", "F 3.39 9.98 21.16", "F 4.76 8.30 21.68", "C 5.67 10.47 21.56", "F 5.63 11.66 20.92", "F 5.36 10.66 22.86", "F 6.93 9.98 21.48", "H 2.24 2.56 11.65", "H -0.79 4.92 10.89", "H 0.99 3.25 13.47", "H 0.39 4.65 12.56", "H 3.32 4.29 13.40", "H 2.61 5.70 12.54"]}, "run_times": ["rev-vdW-DF2 relaxation of a molecule in VASP, with the learned potential PET-MAD-S choosing the steps, 2 runs (34 atoms): 573 to 950 s each on 32 vCPUs (AMD EPYC, Intel Xeon).", "single points of a molecule in VASP, in rev-vdW-DF2, optB88-vdW, BEEF-vdW (34 atoms): 1,063 s on 32 vCPUs (AMD EPYC).", "single points of a molecule in VASP, in r²SCAN+rVV10 (34 atoms): 461 s on 32 vCPUs (AMD EPYC).", "search over packings with the learned potential PET-MAD-S and D3, 12 runs (42 to 82 atoms): 152 to 668 s each on 16 vCPUs (AMD EPYC, Intel Xeon).", "rev-vdW-DF2 relaxation in VASP, with the learned potential PET-MAD-S choosing the steps, 10 runs (66 to 148 atoms): 483 to 2,293 s each on 32 vCPUs (AMD EPYC, Intel Xeon).", "rev-vdW-DF2 relaxation in VASP, with the learned potential PET-MAD-S choosing the steps, 4 runs (32 to 48 atoms): 475 to 616 s each on 16 vCPUs (AMD EPYC).", "single points in VASP, in rev-vdW-DF2, optB88-vdW, BEEF-vdW, 4 runs (66 to 148 atoms): 426 to 1,322 s each on 32 vCPUs (AMD EPYC).", "single points in VASP, in r²SCAN+rVV10, 6 runs (32 to 148 atoms): 394 to 1,780 s each on 32 vCPUs (AMD EPYC, Intel Xeon).", "single points in VASP, in rev-vdW-DF2, with spin, 3 runs (66 to 148 atoms): 448 to 902 s each on 32 vCPUs (Intel Xeon).", "single points in VASP, in rev-vdW-DF2, optB88-vdW, BEEF-vdW, 2 runs (32 to 48 atoms): 623 to 674 s each on 16 vCPUs (AMD EPYC).", "search over packings with the learned potential PET-MAD-S and D3, 7 runs (100 to 148 atoms): 409 to 1,324 s each on 32 vCPUs (AMD EPYC, Intel Xeon)."]}